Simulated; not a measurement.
{"formula": "GdInPo2", "space_group": "R-3m", "property": "band gap", "method": {"name": "HSE06, without phonons or spin–orbit coupling", "program": "dft", "known_error": "In our tests on 27 semiconductors to which it gave under 1 eV, HSE06 missed the measured gap by 0.2 eV on average."}, "notes": ["Whether the gap is direct is judged in the zone of the magnetic cell, which is twice as large as the crystal's primitive cell and folds its bands.", "Spin–orbit coupling, which is left out, may narrow or close this gap.", "In our tests on 27 insulators with polonium, it took 0.7 eV off the gap in the median, and up to 1.5.", "HSE06 with spin–orbit coupling isn't set up here for magnets.", "The remaining notes are on the crystal's structure and ground state.", "Nearly all the compounds of Po from which the hull is built are copies of like elements' compounds, so a missing competing phase is likelier than usual.", "r²SCAN+rVV10 can choose the wrong magnetic order, or give one to a crystal that really has none."], "values": {"band_gap_eV": 0.15, "gap_type": "direct", "least_direct_gap_eV": 0.15, "band_gap_with_spin_orbit_eV": null}, "structure": {"cell": {"a": 4.502, "c": 24.476}, "sites": [["Gd", "3a", 0, 0, 0], ["In", "3b", 0, 0, 0.5], ["Po", "6c", 0, 0, 0.2574]], "relaxed_in": "r²SCAN+rVV10", "starting_structure": "a guess, made by putting other elements into another crystal's structure, with its cell estimated from like compounds, by learned potentials and a fit to DFT's volumes"}, "ground_state": {"method": "r²SCAN+rVV10", "program": "dft", "energy_above_hull_meV_per_atom": 21, "band_gap_eV": 0.15, "band_gap_with_spin_orbit_eV": 0.0, "magnetic_order": "antiferromagnetic"}, "run_times": {"this_property": ["HSE06 single point with band energies, 4 runs (8 atoms, 30 k-points, bands at 5 k-points, spin-polarised): 70 s to 1.7 min each on 16 vCPUs (Intel Xeon), summing to 5.8 min.", "PBEsol+U single point, 2 runs (8 atoms, 12 k-points, spin-polarised): 8 to 10 s each on 4 vCPUs (Intel Xeon).", "PBEsol+U search for the lowest filling of the orbitals (8 atoms, 12 k-points, spin-polarised, light settings): 14 s on 4 vCPUs (Intel Xeon).", "Together these used 95 vCPU-minutes."]}}